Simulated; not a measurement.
{"series": "Ordered monolayers: R = 1H,1H,2H,2H-perfluorodecyl; bare β-Mo₂N(001), with an N-rich top layer; 2.77 molecules per nm²", "what_changes": "the head", "about": "These values are gathered from the members' own records, and the series may have further members that aren't given here. A pair of members is compared in the methods that have both. The methods disagree on it if two put it in opposite orders, each by more than any stated margin, and it's otherwise too close to tell if one is within that margin. Signs are counted likewise. A percentage is null where the mean size is within the margin. Agreement between methods doesn't show that they're right.", "quantities": [{"quantity": "the energy of the equation, per molecule, in eV", "methods_and_checks": ["Plane-wave PAW DFT in VASP 6.6.1, at 0 K with no vibrations. rev-vdW-DF2 relaxed the structures, and r²SCAN+rVV10, optB88-vdW and BEEF-vdW are single points on those. These calculations missed our marks against measured monolayers, as their changes of work function are off by 69 to 87%, mostly too negative, and their energies are unchecked. A second, harder search of 55 random layers found a packing over 0.1 eV lower for 3 of them, by up to 0.3 eV (16%). It moved their changes of work function, which depend strongly on the packing, by about 0.14 eV (12%) on average, and by up to 1.6 eV."], "members": [{"member": "R–COOH → RCOO* + ½ H₂", "rev-vdW-DF2": -2.73, "r²SCAN+rVV10": -3.12, "optB88-vdW": -3.27, "BEEF-vdW": -2.7}, {"member": "R–NH₂ → RNH₂*", "rev-vdW-DF2": -1.91, "r²SCAN+rVV10": -2.19, "optB88-vdW": -2.38, "BEEF-vdW": -1.74}, {"member": "R–PO(OH)₂ → RPO₃H* + ½ H₂", "rev-vdW-DF2": -3.15, "r²SCAN+rVV10": -3.63, "optB88-vdW": -3.78, "BEEF-vdW": -2.93}, {"member": "R–SH → RS* + ½ H₂", "rev-vdW-DF2": -2.26, "r²SCAN+rVV10": -2.56, "optB88-vdW": -2.74, "BEEF-vdW": -2.15}], "agreement": {"margin": 0.1, "all methods": {"on_each_member's_sign": {"agree": 4, "disagree": 0}, "on_each_pair's_order": {"agree": 6, "disagree": 0}}, "r²SCAN+rVV10 against rev-vdW-DF2": {"on_each_member's_sign": {"agree": 4, "disagree": 0}, "on_each_pair's_order": {"agree": 6, "disagree": 0}, "mean_difference": -0.363, "mean_absolute_difference_as_percent_of_the_mean_size": 14.4, "mean_absolute_difference_in_changes_between_members_as_percent_of_their_mean_size": 16.5}, "optB88-vdW against rev-vdW-DF2": {"on_each_member's_sign": {"agree": 4, "disagree": 0}, "on_each_pair's_order": {"agree": 6, "disagree": 0}, "mean_difference": -0.53, "mean_absolute_difference_as_percent_of_the_mean_size": 21.1, "mean_absolute_difference_in_changes_between_members_as_percent_of_their_mean_size": 12.9}, "BEEF-vdW against rev-vdW-DF2": {"on_each_member's_sign": {"agree": 4, "disagree": 0}, "on_each_pair's_order": {"agree": 6, "disagree": 0}, "mean_difference": 0.132, "mean_absolute_difference_as_percent_of_the_mean_size": 5.3, "mean_absolute_difference_in_changes_between_members_as_percent_of_their_mean_size": 15.0}}}, {"quantity": "the change of work function, in eV", "methods_and_checks": ["Plane-wave PAW DFT in VASP 6.6.1, at 0 K with no vibrations. rev-vdW-DF2 relaxed the structures, and r²SCAN+rVV10, optB88-vdW and BEEF-vdW are single points on those. These calculations missed our marks against measured monolayers, as their changes of work function are off by 69 to 87%, mostly too negative, and their energies are unchecked. A second, harder search of 55 random layers found a packing over 0.1 eV lower for 3 of them, by up to 0.3 eV (16%). It moved their changes of work function, which depend strongly on the packing, by about 0.14 eV (12%) on average, and by up to 1.6 eV."], "members": [{"member": "R–COOH → RCOO* + ½ H₂", "rev-vdW-DF2": 0.96, "r²SCAN+rVV10": 1.1, "optB88-vdW": 1.01, "BEEF-vdW": 1.11}, {"member": "R–NH₂ → RNH₂*", "rev-vdW-DF2": -0.43, "r²SCAN+rVV10": -0.37, "optB88-vdW": -0.43, "BEEF-vdW": -0.37}, {"member": "R–PO(OH)₂ → RPO₃H* + ½ H₂", "rev-vdW-DF2": 0.44, "r²SCAN+rVV10": 0.59, "optB88-vdW": 0.49, "BEEF-vdW": 0.59}, {"member": "R–SH → RS* + ½ H₂", "rev-vdW-DF2": 0.64, "r²SCAN+rVV10": 0.84, "optB88-vdW": 0.69, "BEEF-vdW": 0.78}], "agreement": {"margin": 0.3, "all methods": {"on_each_member's_sign": {"agree": 4, "disagree": 0}, "on_each_pair's_order": {"agree": 4, "disagree": 0, "too_close_to_tell": 2}}, "r²SCAN+rVV10 against rev-vdW-DF2": {"on_each_member's_sign": {"agree": 4, "disagree": 0}, "on_each_pair's_order": {"agree": 4, "disagree": 0, "too_close_to_tell": 2}, "mean_difference": 0.138, "mean_absolute_difference_as_percent_of_the_mean_size": 22.3, "mean_absolute_difference_in_changes_between_members_as_percent_of_their_mean_size": 9.8}, "optB88-vdW against rev-vdW-DF2": {"on_each_member's_sign": {"agree": 4, "disagree": 0}, "on_each_pair's_order": {"agree": 5, "disagree": 0, "too_close_to_tell": 1}, "mean_difference": 0.0375, "mean_absolute_difference_as_percent_of_the_mean_size": 6.1, "mean_absolute_difference_in_changes_between_members_as_percent_of_their_mean_size": 3.4}, "BEEF-vdW against rev-vdW-DF2": {"on_each_member's_sign": {"agree": 4, "disagree": 0}, "on_each_pair's_order": {"agree": 5, "disagree": 0, "too_close_to_tell": 1}, "mean_difference": 0.125, "mean_absolute_difference_as_percent_of_the_mean_size": 20.2, "mean_absolute_difference_in_changes_between_members_as_percent_of_their_mean_size": 6.4}}}]}